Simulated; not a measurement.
{"material": "P4₂/mnm SnO₂(110) on P-4m2 Ga₂AsP(100) [zincblende (110)]", "family": "junctions of semiconductors and insulators", "design": {"substrate": "Ga2AsP", "film": "SnO2", "fit": 1}, "method": "One abrupt interface between two stoichiometric slabs in vacuum, at 0 K, with the film strained to the substrate. Indices are on the axes of each space group's standard setting. Each crystal was relaxed beforehand in r²SCAN+rVV10 in VASP. The learned potential PET-MAD ranked its faces and endings, and with D3 chose the arrangement, and but for magnetic metals and some other magnets set the film's thinning and inner displacements and each slab's far face, which DFT holds as they are. r²SCAN+rVV10 in our DFT code (PAW, 480 eV, dipole correction) relaxed up to 6 Å on each side of the interface, and the same atoms of each slab alone, for up to three pairs of endings. The values are those of the pair with the highest work of separation less the cost of its two cuts, which is the potential's less what the bare slabs gain in DFT. Band edges are those of the unstrained bulk crystals in HSE06, plus any spin–orbit shift from r²SCAN in VASP, lined up by the atoms' potentials in each slab's middle, and followed to the interface along any field there.", "check_against_measurements": {"summary": "The valence offsets were compared with published measurements on 103 pairs, whatever face was measured, and the conduction offsets on 40, many of them derived from measured gaps. They were 0.91 and 0.93 eV off (root mean square). Half of the valence offsets were within 0.38 eV, but 19 missed by over 1 eV, and the worst by 3.9 eV. Sorted afterwards, those with a face that is said to be made neutral by a partly filled plane, or with a warning of a field, did no better than predicting no change, and those with a gap of over 6 eV were about 1.2 eV off. The work and the dipole are unchecked. About a fifth of the library was added after this comparison: most of its magnets, ordered alloys and semimetals, every crystal of over 24 atoms, and those with Pr, Nd or a noble gas.", "properties": {"valence offset": {"bar": "missed, with a mean error in a change of 0.92 eV, against a bar of 0.35 and 1.76 for predicting no change", "least_change_taken_as_resolved": "0.95 eV"}, "conduction offset": {"bar": "missed, with a mean error in a change of 0.70 eV, against a bar of 0.35 and 1.42 for predicting no change", "least_change_taken_as_resolved": "0.95 eV"}}}, "warnings": ["Under this face, Ga₂AsP's ordered cell has planes with unlike shares of As and P, where a random alloy's are alike. So its bare levels and the values belong to this ordering and ending, and needn't be the alloy's.", "Ga₂AsP is a small ordered cell, which stands for a crystal whose mixed atoms are usually disordered. Its gap and band edges may differ from a random one's by a few tenths of an eV.", "Nothing tests how far the two crystals would react in time, or whether this interface could be grown. Other faces, endings or oxygen contents can give very different values."], "caution": "Some of these results are doubtful; see the notes after them.", "substrate": {"formula": "Ga2AsP", "space_group": "P-4m2", "lattice_lengths_A": [3.912, 3.912, 5.561], "face": "(100)", "cells_in_the_ending": 1, "outer_planes_before_relaxing": "GaP, GaAs at 2.0 Å", "on_the_relaxed_bare_face": "each element's outermost atom lies at a depth of 0.0 Å for P, 0.5 Å for Ga and 2.1 Å for As", "hse06_gap_eV": 1.76, "r2scan_rvv10_gap_without_spin_orbit_coupling_eV": 1.45, "spin_orbit_coupling_included": true, "bare_ionisation_energy_eV": 5.4, "bare_electron_affinity_eV": 3.64}, "film": {"formula": "SnO2", "space_group": "P4_2/mnm", "lattice_lengths_A": [4.752, 4.752, 3.205], "face": "(110)", "cells_in_the_ending": 1, "outer_planes_before_relaxing": "O, Sn₂O₂ at 1.3 Å, O at 2.6 Å", "on_the_relaxed_bare_face": "each element's outermost atom lies at a depth of 0.0 Å for O and 1.2 Å for Sn", "note": "The lattice lengths are the unstrained crystal's, and the bare levels the strained film's.", "hse06_gap_eV": 2.85, "r2scan_rvv10_gap_without_spin_orbit_coupling_eV": 1.75, "spin_orbit_coupling_included": true, "bare_ionisation_energy_eV": 9.1, "bare_electron_affinity_eV": 6.25}, "fit": "3 cells of SnO₂(110) on 3 of Ga₂AsP(100), with [1-10] along [011], in 65.3 Å² and 180 atoms; the film is strained by +1.2% and −0.2% in the plane and +0.2% along its normal", "values": {"valence_offset_eV": -2.74, "conduction_offset_eV": -1.65, "work_of_separation_J_per_m2": 1.47, "shortest_distance_across_A": 1.67, "interface_dipole_eV": 0.96, "alignment": "staggered (type II), with the lower conduction edge in SnO₂ and the higher valence edge in Ga₂AsP"}, "standard_errors": {"valence_offset_eV": 0.2, "conduction_offset_eV": 0.2, "interface_dipole_eV": 0.2}, "definitions": {"valence_offset_eV": "The film's valence edge less the substrate's.", "conduction_offset_eV": "The film's conduction edge less the substrate's.", "work_of_separation_J_per_m2": "The energy to part the interface into two relaxed slabs, with the film still strained.", "shortest_distance_across_A": "The shortest distance between an atom of the substrate and one of the film.", "interface_dipole_eV": "How far joining raises the film's levels against the substrate's, from where a common vacuum level puts them.", "standard_errors": "Rough allowances for tied endings, a field in a slab, charge in r²SCAN's bands or a semimetal's gap on the k-mesh. They aren't statistical, and leave out the method's own error."}, "search": ["the learned potential PET-MAD, with D3's dispersion, relaxed 32 placings of 2 pairs of endings, and has a work of separation of 1.39 J/m² for this one", "Ga₂AsP ends, before relaxing and in one cell of its face, in GaP, GaAs at 2.0 Å", "SnO₂ ends, before relaxing and in one cell of its face, in O, Sn₂O₂ at 1.3 Å, O at 2.6 Å", "Ga₂AsP's indices are on its ordered cell's axes, and its (100) is the (110) face of its parent zincblende"], "other_endings": ["in the same DFT with Ga₂AsP ending in GaAs, GaP at 2.0 Å, which ranks 0.18 J/m² behind: valence offset −2.54 eV, conduction offset −1.45 eV, dipole +1.18 eV and work of separation 1.29 J/m², with a bare ionisation energy of 5.38 eV for Ga₂AsP and O–As nearest across (its joined cell's furthest atom, of Ga, moved 0.57 Å; less sure, for charge in r²SCAN's own bands)"], "bonding": "shortest distance across 1.67 Å (O–P, the film's atom first); contacts within 1.17 times their covalent radii and 0.7 Å of both atoms' shortest: O–P 1.5 per nm² at 1.67 Å, O–Ga 3.1 per nm² at 1.87–1.97 Å, Sn–Ga 1.5 per nm² at 2.63 Å, Sn–P 1.5 per nm² at 2.66 Å", "structure": {"cell_A": [[3.912, 5.561, 0.0], [-7.824, 5.561, 0.0], [0.0, 0.0, 56.0]], "symbols": "Ga As Ga P Ga As Ga P Ga As Ga P Ga As Ga P Ga As Ga P Ga As Ga P Ga As Ga P Ga As Ga P Ga As Ga P Ga As Ga P Ga As Ga P Ga As Ga P Ga As Ga P Ga As Ga P Ga As Ga P Ga As Ga P Ga As Ga P Ga As Ga P O Sn Sn O O O O Sn Sn O O O O Sn Sn O O O O Sn Sn O O O O Sn Sn O O O O Sn Sn O O O O Sn Sn O O O O Sn Sn O O O O Sn Sn O O O O Sn Sn O O O O Sn Sn O O O O Sn Sn O O O O Sn Sn O O O O Sn Sn O O O O Sn Sn O O O O Sn Sn O O O O Sn Sn O O O O Sn Sn O O O", "substrate_atoms": 72, "positions_from_the_learned_potential_A": [[-5.87, 4.55, 7.41], [-3.91, 5.73, 6.67], [-3.91, 7.0, 8.8], [-1.95, 8.34, 8.94], [-1.95, 9.71, 10.89], [-3.91, 5.6, 10.83], [-3.91, 7.0, 12.82], [-1.96, 8.34, 12.82], [-1.96, 9.68, 14.78], [-3.91, 5.56, 14.78], [-3.91, 7.0, 16.73], [-1.96, 8.34, 16.73], [-1.96, 9.68, 18.69], [-3.91, 5.56, 18.69], [-3.91, 7.0, 20.64], [-1.96, 8.34, 20.64], [-1.96, 9.68, 22.6], [-3.91, 5.56, 22.6], [-3.86, 7.03, 24.54], [-1.92, 8.38, 24.53], [-5.77, 4.24, 26.43], [-3.82, 5.66, 26.53], [-3.7, 7.4, 28.23], [-1.75, 8.67, 28.41], [1.96, 4.55, 7.41], [0.0, 0.17, 6.67], [0.01, 1.43, 8.8], [-5.86, 8.34, 8.94], [1.96, 4.15, 10.89], [0.0, 0.04, 10.83], [0.0, 1.44, 12.82], [-5.87, 8.34, 12.82], [1.96, 4.12, 14.78], [0.0, 0.0, 14.78], [0.0, 1.44, 16.73], [-5.87, 8.34, 16.73], [1.96, 4.12, 18.69], [0.0, 0.0, 18.69], [0.0, 1.44, 20.64], [-5.87, 8.34, 20.64], [1.96, 4.12, 22.6], [0.0, 0.0, 22.6], [-0.03, 1.44, 24.57], [-5.87, 8.32, 24.55], [1.93, 4.16, 26.48], [-3.9, 11.1, 26.49], [-0.07, 1.23, 28.55], [1.88, 2.71, 28.37], [-1.96, 4.55, 7.41], [0.0, 5.73, 6.67], [0.01, 7.0, 8.8], [-1.95, 2.78, 8.94], [-1.95, 4.15, 10.89], [0.0, 5.6, 10.83], [0.0, 7.0, 12.82], [-1.96, 2.78, 12.82], [-1.96, 4.12, 14.78], [0.0, 5.56, 14.78], [0.0, 7.0, 16.73], [-1.96, 2.78, 16.73], [-1.96, 4.12, 18.69], [0.0, 5.56, 18.69], [0.0, 7.0, 20.64], [-1.96, 2.78, 20.64], [-1.96, 4.12, 22.6], [0.0, 5.56, 22.6], [-0.03, 6.96, 24.57], [-2.01, 2.75, 24.58], [-2.05, 3.98, 26.64], [-0.11, 5.43, 26.46], [-0.2, 6.85, 28.39], [-2.1, 2.49, 28.53], [-5.22, 4.41, 49.33], [-3.27, 7.19, 47.9], [-6.53, 5.33, 48.16], [-5.3, 7.09, 48.15], [-3.85, 9.14, 48.16], [-5.22, 4.41, 46.72], [-3.26, 7.19, 45.9], [-5.22, 4.41, 44.67], [-4.57, 8.12, 44.58], [-3.38, 9.81, 44.62], [-5.76, 6.43, 44.62], [-3.26, 7.19, 43.32], [-5.22, 4.41, 42.57], [-3.26, 7.2, 41.27], [-6.52, 5.34, 41.27], [-5.33, 7.04, 41.27], [-3.81, 9.2, 41.27], [-5.22, 4.41, 39.96], [-3.26, 7.19, 39.21], [-5.22, 4.42, 37.9], [-4.57, 8.12, 37.9], [-3.37, 9.82, 37.9], [-5.76, 6.42, 37.9], [-3.26, 7.19, 36.59], [-5.22, 4.41, 35.84], [-3.25, 7.19, 34.59], [-6.53, 5.34, 34.53], [-5.33, 7.05, 34.48], [-3.81, 9.2, 34.51], [-5.22, 4.39, 33.23], [-3.21, 7.18, 32.55], [-5.26, 4.32, 31.19], [-4.59, 8.05, 31.36], [-3.4, 9.74, 31.2], [-5.75, 6.34, 31.23], [-3.47, 6.99, 30.03], [-0.01, 0.7, 49.33], [1.95, 3.48, 47.9], [-1.31, 1.63, 48.16], [-0.08, 3.38, 48.15], [1.37, 5.43, 48.16], [-0.0, 0.7, 46.72], [1.95, 3.48, 45.9], [-0.0, 0.7, 44.67], [0.65, 4.41, 44.58], [1.84, 6.11, 44.62], [-0.54, 2.72, 44.62], [1.95, 3.49, 43.32], [-0.0, 0.71, 42.57], [1.95, 3.49, 41.27], [-1.31, 1.63, 41.27], [-0.11, 3.33, 41.27], [1.41, 5.5, 41.27], [-0.0, 0.71, 39.96], [1.95, 3.49, 39.21], [-0.0, 0.71, 37.9], [0.65, 4.42, 37.9], [1.85, 6.11, 37.9], [-0.55, 2.72, 37.9], [1.95, 3.49, 36.59], [-0.0, 0.71, 35.84], [1.95, 3.49, 34.56], [-1.3, 1.63, 34.53], [-0.11, 3.33, 34.52], [1.4, 5.49, 34.5], [-0.01, 0.69, 33.19], [1.93, 3.53, 32.46], [-0.0, 0.67, 31.11], [0.62, 4.49, 31.19], [1.81, 6.14, 31.19], [-0.49, 2.79, 31.23], [2.0, 3.48, 29.83], [-2.62, 2.55, 49.33], [-0.66, 5.33, 47.9], [-3.92, 3.48, 48.16], [-2.69, 5.23, 48.15], [-1.24, 7.29, 48.16], [-2.61, 2.55, 46.72], [-0.66, 5.34, 45.9], [-2.61, 2.56, 44.67], [-1.96, 6.27, 44.58], [-0.77, 7.96, 44.62], [-3.15, 4.57, 44.62], [-0.65, 5.34, 43.32], [-2.61, 2.56, 42.57], [-0.65, 5.34, 41.27], [-3.91, 3.49, 41.27], [-2.72, 5.19, 41.27], [-1.2, 7.35, 41.27], [-2.61, 2.56, 39.96], [-0.65, 5.34, 39.21], [-2.61, 2.56, 37.9], [-1.96, 6.27, 37.9], [-0.76, 7.97, 37.9], [-3.16, 4.57, 37.9], [-0.65, 5.34, 36.59], [-2.61, 2.56, 35.84], [-0.66, 5.33, 34.57], [-3.91, 3.48, 34.55], [-2.72, 5.18, 34.54], [-1.19, 7.33, 34.54], [-2.6, 2.58, 33.22], [-0.71, 5.32, 32.49], [-2.55, 2.62, 31.17], [-1.98, 6.25, 31.22], [-0.73, 7.93, 31.21], [-3.2, 4.56, 31.12], [-0.6, 5.56, 29.81]], "relaxed_positions_A": [[-5.87, 4.55, 7.41], [-3.91, 5.73, 6.67], [-3.91, 7.0, 8.8], [-1.95, 8.34, 8.94], [-1.95, 9.71, 10.89], [-3.91, 5.6, 10.83], [-3.91, 7.0, 12.82], [-1.96, 8.34, 12.82], [-1.96, 9.68, 14.78], [-3.91, 5.56, 14.78], [-3.91, 7.0, 16.73], [-1.96, 8.34, 16.73], [-1.96, 9.68, 18.69], [-3.91, 5.56, 18.69], [-3.91, 7.0, 20.64], [-1.96, 8.34, 20.64], [-1.96, 9.68, 22.6], [-3.91, 5.56, 22.6], [-3.87, 7.04, 24.53], [-1.92, 8.39, 24.54], [-5.76, 4.25, 26.43], [-3.81, 5.68, 26.52], [-3.69, 7.41, 28.22], [-1.72, 8.68, 28.43], [1.96, 4.55, 7.41], [0.0, 0.17, 6.67], [0.01, 1.43, 8.8], [-5.86, 8.34, 8.94], [1.96, 4.15, 10.89], [0.0, 0.04, 10.83], [0.0, 1.44, 12.82], [-5.87, 8.34, 12.82], [1.96, 4.12, 14.78], [0.0, 0.0, 14.78], [0.0, 1.44, 16.73], [-5.87, 8.34, 16.73], [1.96, 4.12, 18.69], [0.0, 0.0, 18.69], [0.0, 1.44, 20.64], [-5.87, 8.34, 20.64], [1.96, 4.12, 22.6], [0.0, 0.0, 22.6], [-0.02, 1.44, 24.57], [-5.87, 8.33, 24.56], [1.93, 4.16, 26.48], [-3.9, 11.1, 26.51], [-0.06, 1.28, 28.54], [1.9, 2.71, 28.36], [-1.96, 4.55, 7.41], [0.0, 5.73, 6.67], [0.01, 7.0, 8.8], [-1.95, 2.78, 8.94], [-1.95, 4.15, 10.89], [0.0, 5.6, 10.83], [0.0, 7.0, 12.82], [-1.96, 2.78, 12.82], [-1.96, 4.12, 14.78], [0.0, 5.56, 14.78], [0.0, 7.0, 16.73], [-1.96, 2.78, 16.73], [-1.96, 4.12, 18.69], [0.0, 5.56, 18.69], [0.0, 7.0, 20.64], [-1.96, 2.78, 20.64], [-1.96, 4.12, 22.6], [0.0, 5.56, 22.6], [-0.03, 6.97, 24.56], [-2.0, 2.75, 24.58], [-2.05, 3.99, 26.62], [-0.11, 5.44, 26.46], [-0.19, 6.84, 28.4], [-2.1, 2.52, 28.53], [-5.22, 4.38, 49.33], [-3.27, 7.16, 47.9], [-6.53, 5.31, 48.16], [-5.3, 7.06, 48.15], [-3.84, 9.12, 48.16], [-5.22, 4.38, 46.72], [-3.26, 7.17, 45.9], [-5.22, 4.39, 44.67], [-4.57, 8.1, 44.58], [-3.38, 9.79, 44.62], [-5.76, 6.4, 44.63], [-3.26, 7.17, 43.33], [-5.22, 4.39, 42.58], [-3.26, 7.17, 41.27], [-6.52, 5.32, 41.27], [-5.33, 7.02, 41.27], [-3.81, 9.18, 41.27], [-5.22, 4.39, 39.96], [-3.26, 7.17, 39.21], [-5.22, 4.39, 37.9], [-4.56, 8.1, 37.9], [-3.37, 9.8, 37.9], [-5.76, 6.4, 37.9], [-3.26, 7.17, 36.59], [-5.22, 4.39, 35.84], [-3.25, 7.17, 34.58], [-6.52, 5.32, 34.51], [-5.33, 7.03, 34.51], [-3.81, 9.18, 34.54], [-5.22, 4.36, 33.23], [-3.21, 7.16, 32.56], [-5.26, 4.3, 31.16], [-4.59, 8.03, 31.36], [-3.4, 9.7, 31.22], [-5.73, 6.32, 31.24], [-3.46, 6.97, 30.02], [-0.01, 0.68, 49.33], [1.95, 3.46, 47.9], [-1.31, 1.6, 48.16], [-0.08, 3.36, 48.15], [1.37, 5.41, 48.16], [-0.0, 0.68, 46.72], [1.95, 3.46, 45.9], [-0.0, 0.68, 44.67], [0.65, 4.39, 44.58], [1.84, 6.08, 44.62], [-0.54, 2.7, 44.63], [1.95, 3.46, 43.33], [-0.0, 0.68, 42.58], [1.95, 3.46, 41.27], [-1.3, 1.61, 41.27], [-0.11, 3.31, 41.27], [1.41, 5.47, 41.27], [-0.0, 0.68, 39.96], [1.95, 3.46, 39.21], [-0.0, 0.68, 37.9], [0.65, 4.39, 37.9], [1.85, 6.09, 37.9], [-0.55, 2.69, 37.9], [1.95, 3.46, 36.59], [-0.0, 0.68, 35.84], [1.95, 3.47, 34.55], [-1.3, 1.61, 34.52], [-0.11, 3.31, 34.55], [1.4, 5.47, 34.53], [-0.01, 0.67, 33.19], [1.93, 3.51, 32.48], [-0.0, 0.64, 31.09], [0.62, 4.47, 31.18], [1.8, 6.12, 31.23], [-0.49, 2.78, 31.27], [2.0, 3.49, 29.84], [-2.61, 2.53, 49.33], [-0.66, 5.31, 47.9], [-3.92, 3.46, 48.16], [-2.69, 5.21, 48.15], [-1.24, 7.26, 48.16], [-2.61, 2.53, 46.72], [-0.66, 5.31, 45.9], [-2.61, 2.53, 44.67], [-1.96, 6.24, 44.58], [-0.77, 7.94, 44.62], [-3.15, 4.55, 44.63], [-0.65, 5.32, 43.33], [-2.61, 2.54, 42.58], [-0.65, 5.32, 41.27], [-3.91, 3.46, 41.27], [-2.72, 5.16, 41.27], [-1.2, 7.33, 41.27], [-2.61, 2.54, 39.96], [-0.65, 5.32, 39.21], [-2.61, 2.54, 37.9], [-1.96, 6.25, 37.9], [-0.76, 7.94, 37.9], [-3.16, 4.55, 37.9], [-0.65, 5.32, 36.59], [-2.61, 2.54, 35.84], [-0.66, 5.31, 34.55], [-3.91, 3.46, 34.54], [-2.73, 5.16, 34.57], [-1.19, 7.32, 34.57], [-2.59, 2.56, 33.23], [-0.71, 5.3, 32.5], [-2.54, 2.6, 31.16], [-1.98, 6.23, 31.21], [-0.73, 7.9, 31.24], [-3.19, 4.55, 31.14], [-0.6, 5.54, 29.81]], "largest_force_eV_per_A": 0.054}, "notes_on_the_results": {"warnings": ["In r²SCAN's narrower gaps the two crystals' bands overlap, so charge that passes between them may make the offsets too small."]}, "run_times": ["structure search with the learned potential PET-MAD and D3 (180 atoms): 607 s on 16 vCPUs (AMD EPYC).", "r²SCAN+rVV10 potentials and edges of a bulk crystal in our DFT code, 2 runs (4 to 6 atoms): 6 to 7 s each on 16 vCPUs (Intel Xeon).", "HSE06 band edges of a bulk crystal in our DFT code, 2 runs (4 to 6 atoms): 5 to 6 s each on 16 vCPUs (AMD EPYC).", "r²SCAN+rVV10 relaxation of a slab in our DFT code, 5 runs (72 to 180 atoms): 73 to 911 s each on 16 vCPUs (AMD EPYC, Intel Xeon).", "r²SCAN+rVV10 single point of a slab in our DFT code, 5 runs (72 to 180 atoms): 28 to 321 s each on 16 vCPUs (AMD EPYC, Intel Xeon)."]}